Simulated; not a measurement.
{"formula": "RbGd(SO4)2", "space_group": "P2/c", "property": "effective masses", "method": {"name": "r²SCAN without spin–orbit coupling or phonons, as the bare bands' conductivity masses, averaged over each edge's carriers at 300 K", "program": "The DFT code and BoltzTraP2 26.3.1"}, "notes": ["A carrier's mass is the harmonic mean over directions.", "The distance to the next band is the least at one k-point, among the states within 0.1 eV of the edge.", "A density-of-states mass is that of one band with both spins which would hold as many carriers.", "Spin–orbit coupling on its heavy atoms can change the masses markedly.", "The moments are held in their order, which a real crystal may have lost at 300 K. Another order, even of nearly the same energy, can halve or double a heavy mass.", "Values are capped at 50 mₑ. A heavier mass is only rough, and the interpolation's noise can make it far too light.", "Coordinates of k are in the reciprocal axes of the conventional cell.", "The remaining notes are on the crystal's structure and ground state.", "The gap in r²SCAN is typically 20 to 30% too narrow, by our tests.", "r²SCAN can choose the wrong magnetic order, or give one to a crystal that really has none."], "caution": "Some of these results are doubtful; see the notes after them.", "structure": {"cell": {"a": 8.833, "b": 5.205, "c": 7.768, "beta": 95.57}, "sites": [["Rb", "2e", 0, 0.1928, 0.25], ["Gd", "2f", 0.5, 0.1098, 0.25], ["S", "4g", 0.2806, 0.316, 0.8421], ["O", "4g", 0.1405, 0.3084, 0.9238], ["O", "4g", 0.2748, 0.1485, 0.6866], ["O", "4g", 0.3192, 0.4174, 0.2964], ["O", "4g", 0.4145, 0.2076, 0.9565]], "relaxed_in": "r²SCAN", "starting_structure": "a guess, made by putting other elements into another crystal's structure, and relaxing or resizing it with learned potentials"}, "values": {"electron_mass_mₑ": "over 50", "electron_masses_by_direction_mₑ": {"along c": "over 50", "along b": "over 50", "normal to the bc plane": "over 50"}, "electron_density_of_states_mass_mₑ": 45, "effective_density_of_conduction_states_at_300_K_per_cm3": 7.6e+21, "conduction_bottom_at": "zone-boundary point k = (0.5, 0.5, 0)", "distance_to_the_next_conduction_band_of_its_spin_eV": 0.0, "distance_to_the_conduction_bottom_of_the_other_spin_eV": 1.59, "hole_mass_mₑ": 20, "hole_masses_by_direction_mₑ": {"at 3° from c": 9.7, "along b": 31, "at 3° from the normal to the bc plane": "over 50"}, "hole_density_of_states_mass_mₑ": 13, "effective_density_of_valence_states_at_300_K_per_cm3": 1.1e+21, "valence_top_at": "zone-boundary point k = (0.5, 0, 0)", "distance_to_the_next_valence_band_of_its_spin_eV": 0.0, "distance_to_the_valence_top_of_the_other_spin_eV": 0.03}, "ground_state": {"method": "r²SCAN", "program": "dft", "energy_above_hull_meV_per_atom": 0, "magnetic_order": "ferromagnetic", "kind_of_order_is_decided_in_this_method": false}, "notes_on_the_results": {"notes": ["Electrons, whose edge lies at the zone-boundary point k = (0.5, 0.5, 0): 350 mₑ along c, 420 along b and 46000 normal to the bc plane, with a harmonic mean of 570. Their density-of-states mass, that of one band with both spins which would hold as many carriers as all their valleys do, is 45.2 mₑ. At the edge's own wavevector, the next band of its spin lies 0.02 eV higher. Among the states within 0.1 eV of the edge, that vertical distance falls to zero. The other spin's edge lies about 1.59 eV higher.", "Holes, whose edge lies at the zone-boundary point k = (0.5, 0, 0): 9.67 mₑ at 3° from c, 31.4 along b and 66 at 3° from the normal to the bc plane, with a harmonic mean of 20.0. Their density-of-states mass, that of one band with both spins which would hold as many carriers as all their valleys do, is 12.6 mₑ. At the edge's own wavevector, the next band of its spin lies 0.03 eV lower. Among the states within 0.1 eV of the edge, that vertical distance falls to zero. The other spin's edge lies about 0.03 eV lower.", "HSE06 puts the conduction bottom at zone-boundary point k = (0.5, 0, 0), so the electrons' masses may differ from these.", "The conduction bottom is probably gadolinium's empty 4f level, as it chiefly was in 161 of the 162 similar crystals with such heavy electrons whose edges we analysed. The electrons' masses then depend strongly on where that level falls, and in one repeat a second code's was nearly three times as heavy.", "The remaining notes are on the crystal's structure and ground state.", "The magnetic order is undecided, since the lowest states are too close to rank with confidence."], "on_the_method": {"known_error": "We have no test on magnets or on bands as narrow as its electrons' and holes', whose masses depend strongly on the functional, and whose real carriers often hop as small polarons."}}, "run_times": {"this_property": ["r²SCAN single point with band energies, 6 runs (24 atoms, 120 k-points, spin-polarised): from 11 s (bands at 14 k-points) to 92 s (bands at 320 k-points) on 16 vCPUs, summing to 4.4 min.", "BoltzTraP2, band interpolation and Boltzmann transport (24 atoms, 30 bands, 316 irreducible k-points): 10 s on 4 vCPUs (Intel Xeon).", "Together these used 71 vCPU-minutes."]}}